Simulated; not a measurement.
{"title": "Electromigration barriers: the divacancy in ZrSi", "crystal": {"formula": "ZrSi", "structure": "CrB type", "space group": "Cmcm (63)", "r²SCAN conventional cell's edges in Å, and its angles": [3.769, 9.945, 3.76, 90.0, 90.0, 90.0]}, "method": "Plane-wave PAW DFT in our DFT code, in a periodic cell of 96 sites, at the perfect crystal's lattice at 0 K, with no spin–orbit coupling or zero-point energy. The learned potential PET-MAD proposed the starting structures, and gives none of the values. Structures and vibrations are r²SCAN's, without spin, with 0.25 eV of Gaussian smearing and k-points about 0.25 Å⁻¹ apart. Energies are single points on an interpolated mesh that is three times as fine, extrapolated from 0.15 eV of smearing to none, each with a search for lower electronic and magnetic states at 0.42 Å⁻¹. PBEsol and RPBE take those structures, scaled to their own volumes of the crystal. The smooth cutoff's middle is 360 eV in r²SCAN and 360 eV in the others. Each energy is corrected to zero pressure, by r²SCAN's stress and bulk modulus. The vibrations of the saddle of hop 2 were run separately, in 7 minutes on an H100, and aren't among its listed runs.", "lab_check": "This method missed its lab check. The main method differed from the measured values of 12 energies of vacancies' formation and migration by 12% on average; 5 elements' activation energies of self-diffusion by 3% on average; 5 elements' diffusion coefficients at high temperatures by a factor of 6.9 on average (all too low); 7 tracers' activation energies in compounds by 27% on average (5 too high); and 4 tracers' diffusion coefficients in compounds by a factor of 110 on average (all too low). Those are in Al, Co, Cu, Mo, MoSi2, Ni2Si, Ni3Al, NiAl, TiAl and W, and we found no firm value for Ru, Rh or Ir. Only the compounds' tracers were outside our limits. Compounds were taken as exactly stoichiometric, though a slight excess of one element can move their energies by more than these misses.", "our_tests": "In r²SCAN, in five or six crystals of high symmetry, cells of over twice the size moved 24 single defects' formation energies by 2% on average (0.13 eV at most), and 10 vacancies' barriers by 2% (0.08 eV). One of those cells' 9 searches for an interstitial missed its lowest form, by 0.2 eV. Denser k-points moved such energies by under 1% on average, and prefactors by up to threefold. A second search, on another potential, repeated 20 of 20 defects' barriers, and VASP's single points differed on 13 by under 1% on average (0.04 eV at most). A search can still miss a lower form or route. ", "about": "As this defect travels it carries 1 Si atom the other way and 1 Zr atom the other way. A migration barrier is the highest saddle of the lowest route found on which the defect advances without end, over the lowest form that has the same atoms, which needn't lie on that route. How much it carries depends on its number too, so the activation energy adds its formation energy, with atoms taken from or given to the bulk. That is an effective energy at 300 °C, with the chemical potentials that the bulk's single defects set at the exact composition. Rates are from classical harmonic transition-state theory, with the forms in equilibrium with each other, and are poor for barriers under about 0.15 eV. All methods use r²SCAN's vibrations of all the free atoms, in which any mode under 1.0 THz counts as that, but for a saddle's unstable one. Diffusion is that of a walk on the listed hops. A hop with no prefactor of its own takes that of r²SCAN's limiting one, and a form with no vibrations of its own takes the entropy of r²SCAN's lowest. The walk's count of parallel paths can be threefold off. The temperatures stand for a working chip, an accelerated test and the hottest step in making its wiring, at zero pressure. The current's force isn't calculated here. Lengths are in Å, volumes in Å³, charges in e and moments in μB. Bader charges are rough, and are left out where the program found their basins unstable.", "search": {"about": "The potential tried hops of near atoms of either element into an empty site, and of two in a chain where one alone fell back. The defect had to stay within about 5 Å across, with at most three further misplaced atoms or empty sites. It sought no saddle over 7 eV. r²SCAN screened the likely hops by single points, and refined the lowest routes by climbing-image elastic bands.", "on the potential": {"forms": 80, "elastic bands": 512}, "in r²SCAN": {"single points": 22, "relaxations": 4, "elastic bands": 5}}, "effective formation energy of its lowest form, eV": {"r²SCAN": 3.89, "PBEsol": 4.27, "RPBE": 3.6, "spread": "0.66 eV, or 17% of their mean size"}, "binding energy of form 1 against its parts far apart (Si vacancy and Zr vacancy), in eV, positive if bound": {"r²SCAN": 0.66, "PBEsol": 0.61, "RPBE": 0.6}, "supercell": [[-7.5379, 9.9448, 0.0], [7.5379, 9.9448, 0.0], [7.5379, 0.0, -11.2805]], "perfect crystal, in r²SCAN": {"Si": {"mean Bader charge": -1.33, "mean Bader volume": 20.18}, "Zr": {"mean Bader charge": 1.33, "mean Bader volume": 15.1}}, "forms, with energies over each method's lowest": [{"form": 1, "energy, eV": {"r²SCAN": 0.0, "PBEsol": 0.0, "RPBE": 0.0}, "in r²SCAN": {"parts": [{"part": "Si vacancy", "neighbours": {"Si": "2 at 2.29", "Zr": "4 at 2.81, 2 at 2.91"}, "neighbours in the perfect cell": {"Si": "2 at 2.44", "Zr": "5 at 2.75, 2 at 2.91"}, "neighbours' mean Bader charges": {"Si": -1.53, "Zr": 1.32}}, {"part": "Zr vacancy", "neighbours": {"Si": "4 at 2.63, 2 at 2.89", "Zr": "4 at 3.45"}, "neighbours in the perfect cell": {"Si": "5 at 2.75, 2 at 2.91", "Zr": "4 at 3.38"}, "neighbours' mean Bader charges": {"Si": -1.12, "Zr": 1.32}}], "the parts' distances from each other": [2.75], "structure": {"elements, in order": "Si47Zr47", "positions": [[-1.8844, 9.3023, -1.0193], [5.6536, 10.7358, -10.3564], [5.6535, 9.1731, -8.4638], [7.5508, 15.6571, -10.3661], [7.5469, 14.138, -8.4581], [7.5326, 5.751, -10.3362], [7.5467, 4.1933, -8.4628], [1.8999, 10.7163, -6.5903], [1.8931, 9.1807, -4.7061], [1.838, 10.7373, -2.8201], [1.8932, 9.1807, -0.9341], [9.4381, 10.7163, -10.3304], [9.4226, 9.1633, -8.4605], [3.774, 15.6957, -6.5848], [3.7753, 14.1562, -4.7038], [3.7793, 15.7015, -2.8203], [3.7753, 14.1563, -0.9368], [3.774, 5.7509, -10.3361], [3.7601, 4.1933, -8.4627], [1.8691, 10.7163, -10.3305], [1.8846, 9.1633, -8.4604], [3.756, 5.7126, -6.5548], [3.8581, 4.1559, -4.6321], [3.7788, 5.735, -2.8202], [3.8585, 4.1557, -1.0082], [3.756, 15.6573, -10.366], [3.76, 14.138, -8.4582], [5.6536, 10.7147, -6.5766], [5.6536, 9.1674, -4.6955], [5.6535, 10.7177, -2.8202], [5.6536, 9.1673, -0.9448], [13.1914, 10.7147, -10.3442], [5.6536, 19.1179, -8.457], [7.5327, 15.6958, -6.5847], [-0.0063, 4.2115, -4.7037], [-0.0106, 5.7568, -2.8202], [-0.0064, 4.2115, -0.9368], [7.5508, 5.7126, -6.555], [-0.0891, 14.1008, -4.6325], [-0.01, 15.6799, -2.8203], [-0.0897, 14.1005, -1.0081], [9.4072, 10.7162, -6.5903], [9.4141, 9.1806, -4.7061], [1.9313, 0.7925, -2.8201], [-5.6618, 9.1806, -0.9341], [-1.8843, 10.7358, -6.5642], [-1.8844, 9.3024, -4.621], [-1.8847, 6.452, -0.9354], [5.6535, 13.4724, -10.3403], [5.6534, 6.4096, -8.4392], [7.5338, 18.4306, -10.3401], [7.5367, 11.3825, -8.4563], [7.5297, 8.5137, -10.3498], [-0.0015, 11.3826, -8.4645], [1.8801, 13.4711, -6.5692], [1.8744, 6.4208, -4.6928], [1.9085, 13.4795, -2.8202], [1.8745, 6.4208, -0.9474], [9.4181, 13.4711, -10.352], [9.4223, 6.4137, -8.4605], [3.7775, 18.4584, -6.5711], [3.7675, 11.3879, -4.6941], [-3.783, 8.5147, -2.82], [3.7675, 11.388, -0.9464], [3.7774, 8.5136, -10.3498], [11.3085, 11.3825, -8.4644], [9.4266, 3.5263, -10.352], [1.8845, 6.4138, -8.4602], [3.7732, 8.4858, -6.5806], [3.7226, 1.4227, -4.7596], [3.755, 8.5015, -2.8202], [-3.8154, 11.3675, -0.8806], [11.3113, 8.4857, -10.3402], [3.7704, 11.3825, -8.4563], [5.6535, 13.4691, -6.5855], [5.6534, 6.4108, -4.695], [5.6534, 13.472, -2.8203], [-1.8845, 16.3553, -0.9451], [5.6534, 3.5243, -10.3355], [5.6534, 16.3544, -8.4817], [-0.0083, 8.5137, -6.571], [7.5396, 11.3879, -4.694], [0.0143, 8.515, -2.82], [0.0016, 1.4432, -0.9464], [7.5339, 8.4859, -6.5806], [0.0466, 11.3677, -4.7596], [7.5522, 8.5014, -2.8202], [0.0467, 11.3677, -0.8805], [1.8889, 3.5263, -6.5691], [1.8943, 16.3654, -4.693], [1.8603, 3.5346, -2.82], [1.8942, 16.3654, -0.9474], [5.6534, 3.5277, -6.5801], [5.6533, 16.3967, -4.705]]}}}, {"form": 2, "energy, eV": {"r²SCAN": 0.49, "PBEsol": 0.45, "RPBE": 0.47}, "in r²SCAN": {"parts": ["Si vacancy", "Zr vacancy"], "the parts' distances from each other": [2.74]}}, {"form": 3, "energy, eV": {"r²SCAN": 0.7, "PBEsol": 0.63, "RPBE": 0.65}, "in r²SCAN": {"parts": ["Si vacancy", "Zr vacancy"], "the parts' distances from each other": [2.91]}}], "hops, with energies likewise": [{"hop": 1, "from form": 3, "to form": 2, "moves": ["Si goes 2.27 Å, from Si's site to Si's site"], "saddle, eV": {"r²SCAN": 1.53, "PBEsol": 1.32, "RPBE": 1.37}}, {"hop": 2, "from form": 2, "to form": 1, "moves": ["Si goes 4.2 Å, from Si's site to Si's site"], "saddle, eV": {"r²SCAN": 1.95, "PBEsol": 1.71, "RPBE": 1.73}, "r²SCAN Vineyard prefactor from form 1, THz": 520.0}, {"hop": 3, "from form": 1, "to form": 2, "moves": ["Zr goes 3.46 Å along about ⟨212⟩, from Zr's site to Zr's site"], "saddle, eV": {"r²SCAN": 2.06, "PBEsol": 1.91, "RPBE": 1.94}, "r²SCAN Vineyard prefactor from form 1, THz": 130.0}, {"hop": 4, "from form": 3, "to form": 2, "moves": ["Zr goes 3.43 Å along about ⟨01-2⟩, from Zr's site to Zr's site"], "saddle, eV": {"r²SCAN": 2.88, "PBEsol": 2.9, "RPBE": 2.75}, "r²SCAN Vineyard prefactor from form 1, THz": 16.0}], "directions": {"along a": {"the hops in one period of r²SCAN's route, each in some orientation and sense": [3, 2, 3, 2], "limiting hop": {"r²SCAN": 3, "PBEsol": 3, "RPBE": 3}, "migration barrier, eV": {"r²SCAN": 2.06, "PBEsol": 1.91, "RPBE": 1.94, "spread": "0.15 eV, or 7% of their mean size"}, "activation energy, with its formation, eV": {"r²SCAN": 5.95, "PBEsol": 6.18, "RPBE": 5.54, "spread": "0.63 eV, or 11% of their mean size"}, "r²SCAN migration volume": -3.8, "rates": {"r²SCAN unstable mode, i THz": 2.3, "r²SCAN Vineyard prefactor from form 1, in the fixed cell, THz": 130.0, "prefactor with thermal expansion, as used, THz": 44.0, "log10 of the passages over one such saddle each way, per second, over the number of defects in the lowest form": {"100 °C": {"r²SCAN": -14.1, "PBEsol": -12.1, "RPBE": -12.5, "spread": 2.0}, "300 °C": {"r²SCAN": -4.4, "PBEsol": -3.1, "RPBE": -3.4, "spread": 1.3}, "400 °C": {"r²SCAN": -1.7, "PBEsol": -0.6, "RPBE": -0.9, "spread": 1.1}}}, "log10 of the defect's own diffusion coefficient at 300 °C, in cm²/s": {"r²SCAN": -19.3, "PBEsol": -18.0, "RPBE": -18.2}, "limiting saddle, in r²SCAN": {"moving atoms": [{"element": "Zr", "off the straight line": 0.69, "neighbours": {"Si": "1 at 2.82, 1 at 3.16, 1 at 3.21, 1 at 3.24, 1 at 3.57, 2 at 3.61, 1 at 3.63", "Zr": "1 at 2.97, 1 at 2.99, 1 at 3.33, 1 at 3.64"}, "Bader charge": 1.03, "Bader volume": 20.9}], "structure": {"elements, in order": "Si47Zr47", "positions": [[-1.8978, 9.3198, -1.0331], [5.6672, 10.7197, -10.3389], [5.6543, 9.1695, -8.4674], [7.5431, 15.6651, -10.3647], [7.5292, 14.1452, -8.4645], [7.5285, 5.7567, -10.3451], [7.5371, 4.1991, -8.4655], [1.915, 10.7102, -6.6081], [1.9087, 9.1592, -4.7112], [1.8762, 10.7082, -2.8243], [1.8877, 9.1654, -0.9381], [9.4161, 10.7231, -10.3437], [9.4078, 9.1888, -8.4424], [3.7711, 15.7053, -6.5854], [3.7637, 14.1602, -4.7034], [3.7692, 15.7077, -2.826], [3.7608, 14.1569, -0.9476], [3.766, 5.7502, -10.3421], [3.7544, 4.1838, -8.4677], [1.8461, 10.7139, -10.3208], [1.8771, 9.152, -8.4646], [3.7614, 5.7207, -6.5674], [3.7687, 4.1158, -4.6807], [3.7669, 5.7255, -2.836], [3.8392, 4.1531, -1.0098], [3.7544, 15.6721, -10.3645], [3.7649, 14.1488, -8.4684], [5.6577, 10.7161, -6.5821], [5.651, 9.1645, -4.7003], [5.6604, 10.718, -2.8218], [5.6521, 9.1666, -0.9425], [13.1949, 10.7226, -10.3446], [5.6609, 19.1475, -8.4461], [7.5261, 15.7023, -6.5804], [-0.0138, 4.204, -4.7038], [-0.0216, 5.7693, -2.8272], [-0.0149, 4.2128, -0.948], [7.5436, 5.7213, -6.5675], [-0.0826, 14.0953, -4.6475], [-0.0056, 15.6977, -2.8251], [-0.097, 14.1149, -1.0144], [9.5027, 10.7401, -6.5249], [9.4309, 9.1799, -4.7056], [2.0412, 0.8338, -2.8962], [-5.6795, 9.2032, -0.9606], [-1.9683, 10.7731, -6.5088], [-1.9255, 9.3958, -4.5982], [-1.9, 6.4649, -0.9418], [5.6477, 13.4664, -10.3681], [5.6437, 6.4108, -8.4506], [7.5237, 18.4284, -10.3453], [7.5423, 11.3781, -8.4486], [7.5236, 8.5109, -10.3576], [-0.01, 11.3824, -8.4554], [1.8777, 13.4842, -6.578], [1.8825, 6.4104, -4.6897], [1.8754, 13.4611, -2.8295], [1.8787, 6.411, -0.9575], [9.4019, 13.4813, -10.3652], [9.4217, 6.4323, -8.4629], [3.7837, 18.4669, -6.5698], [3.776, 11.3887, -4.6985], [-3.782, 8.5305, -2.8262], [3.7709, 11.3854, -0.9471], [3.7744, 8.5128, -10.3623], [11.3024, 11.3843, -8.4687], [9.4175, 3.5372, -10.3544], [1.8799, 6.407, -8.4594], [3.7801, 8.4855, -6.5902], [5.2973, 2.2644, -3.2014], [3.7629, 8.4981, -2.8196], [-3.8465, 11.3737, -0.8199], [11.3063, 8.5004, -10.327], [3.7713, 11.385, -8.4651], [5.6453, 13.4777, -6.5858], [5.6411, 6.3888, -4.6949], [5.6432, 13.4805, -2.8279], [-1.8931, 16.3509, -0.9521], [5.6491, 3.5314, -10.3506], [5.6474, 16.3749, -8.4811], [-0.0215, 8.5328, -6.5562], [7.5238, 11.3882, -4.6953], [-0.005, 8.5468, -2.8417], [0.0034, 1.4358, -0.9573], [7.5275, 8.4904, -6.5725], [0.1202, 11.3725, -4.7982], [7.5418, 8.5046, -2.8341], [0.034, 11.3777, -0.9184], [1.8632, 3.5421, -6.5905], [1.8804, 16.3683, -4.6974], [1.8501, 3.5395, -2.8115], [1.8881, 16.3774, -0.9541], [5.6557, 3.548, -6.5926], [5.6489, 16.4106, -4.7042]]}}}, "along b": {"the hops in one period of r²SCAN's route, each in some orientation and sense": [4, 3, 2, 1], "limiting hop": {"r²SCAN": 4, "PBEsol": 4, "RPBE": 4}, "migration barrier, eV": {"r²SCAN": 2.88, "PBEsol": 2.9, "RPBE": 2.75, "spread": "0.16 eV, or 6% of their mean size"}, "activation energy, with its formation, eV": {"r²SCAN": 6.78, "PBEsol": 7.17, "RPBE": 6.35, "spread": "0.82 eV, or 12% of their mean size"}, "r²SCAN migration volume": 4.6, "rates": {"r²SCAN unstable mode, i THz": 2.0, "r²SCAN Vineyard prefactor from form 1, in the fixed cell, THz": 16.0, "prefactor with thermal expansion, as used, THz": 56.0, "log10 of the passages over one such saddle each way, per second, over the number of defects in the lowest form": {"100 °C": {"r²SCAN": -25.2, "PBEsol": -25.5, "RPBE": -23.3, "spread": 2.2}, "300 °C": {"r²SCAN": -11.6, "PBEsol": -11.8, "RPBE": -10.4, "spread": 1.4}, "400 °C": {"r²SCAN": -7.9, "PBEsol": -8.0, "RPBE": -6.8, "spread": 1.2}}}, "log10 of the defect's own diffusion coefficient at 300 °C, in cm²/s": {"r²SCAN": -25.6, "PBEsol": -25.8, "RPBE": -24.4}, "limiting saddle, in r²SCAN": {"moving atoms": [{"element": "Zr", "off the straight line": 0.84, "neighbours": {"Si": "1 at 2.47, 1 at 2.66, 1 at 2.72, 1 at 2.94", "Zr": "1 at 2.89"}, "Bader charge": 1.18, "Bader volume": 19.1}], "structure": {"elements, in order": "Si47Zr47", "positions": [[-1.8807, 9.2358, -0.9856], [5.6505, 10.722, -10.3322], [5.6543, 9.1672, -8.4572], [7.5333, 15.6896, -10.3562], [7.5345, 14.1331, -8.4663], [7.5214, 5.7552, -10.3503], [7.5218, 4.2018, -8.4582], [1.8563, 10.7211, -6.5931], [1.8852, 9.1687, -4.7258], [1.83, 10.7088, -2.8296], [1.8715, 9.1746, -0.937], [9.3801, 10.7272, -10.3524], [9.4029, 9.1976, -8.437], [3.7576, 15.7068, -6.5775], [3.7495, 14.1283, -4.6975], [3.7578, 15.6894, -2.8265], [3.7554, 14.1386, -0.9573], [3.7642, 5.7569, -10.3558], [3.7608, 4.1838, -8.4726], [1.8339, 10.7081, -10.3437], [1.9202, 9.1833, -8.509], [3.7627, 5.7349, -6.5777], [3.7617, 4.1589, -4.7097], [3.7643, 5.7421, -2.838], [3.7619, 4.2289, -0.9332], [3.756, 15.7052, -10.3379], [3.7554, 14.1515, -8.4553], [5.6398, 10.7181, -6.5863], [5.6434, 9.1708, -4.7056], [5.6324, 10.7111, -2.822], [5.638, 9.1697, -0.9399], [13.1714, 10.7153, -10.342], [5.668, 19.1366, -8.4664], [7.5393, 15.6619, -6.5867], [0.0044, 4.1767, -4.6954], [-0.0101, 5.7545, -2.8335], [-0.0115, 4.2068, -0.9508], [7.5291, 5.744, -6.57], [-0.0289, 14.1194, -4.6918], [-0.0178, 15.6927, -2.8297], [-0.0251, 14.1424, -0.9565], [9.4908, 10.7258, -6.5045], [9.5424, 9.1911, -4.618], [1.8544, 0.8544, -2.8247], [-5.593, 9.1926, -1.018], [-1.9919, 10.73, -6.5046], [-1.61, 9.0297, -4.9064], [-1.9156, 13.4386, -2.8047], [-1.8972, 6.4334, -0.9503], [5.6451, 13.4782, -10.3306], [5.6401, 6.4118, -8.4565], [7.5334, 18.4502, -10.3652], [7.534, 11.3787, -8.4503], [7.5213, 8.5101, -10.345], [-0.0214, 11.3796, -8.4655], [1.8728, 13.4755, -6.5767], [1.8918, 6.4077, -4.712], [1.8688, 13.4593, -2.8265], [1.8793, 6.4187, -0.9505], [9.4116, 13.4779, -10.3623], [9.41, 6.4288, -8.462], [3.7834, 18.4538, -6.5787], [3.7467, 11.3721, -4.7045], [3.7424, 11.3783, -0.9482], [3.7773, 8.5113, -10.3706], [11.2926, 11.371, -8.4638], [9.4117, 3.525, -10.3299], [1.8921, 6.4051, -8.4744], [3.7662, 8.5022, -6.5932], [4.4411, 0.0911, -3.2092], [3.7484, 8.505, -2.823], [-3.8452, 11.4592, -0.8132], [11.2871, 8.5165, -10.3246], [3.7528, 11.3891, -8.46], [5.639, 13.4737, -6.5781], [5.6319, 6.4126, -4.7019], [5.6333, 13.465, -2.8273], [-1.9019, 16.3615, -0.9503], [5.6363, 3.534, -10.3558], [5.6487, 16.3672, -8.4758], [0.0966, 8.4512, -6.7047], [7.4882, 11.3883, -4.7065], [0.0344, 8.4814, -2.831], [-0.0329, 1.4404, -0.9359], [7.5438, 8.5151, -6.5581], [-0.0171, 11.3562, -4.7159], [7.5013, 8.5024, -2.8283], [-0.0579, 11.3784, -0.9775], [1.8768, 3.5266, -6.5968], [1.8701, 16.3621, -4.6995], [1.8893, 3.5429, -2.8085], [1.8736, 16.3697, -0.9507], [5.6443, 3.5226, -6.5922], [5.6563, 16.3245, -4.7154]]}}}, "along c": {"the hops in one period of r²SCAN's route, each in some orientation and sense": [3, 2, 3, 2], "limiting hop": {"r²SCAN": 3, "PBEsol": 3, "RPBE": 3}, "energies and rates": "the same as along a", "log10 of the defect's own diffusion coefficient at 300 °C, in cm²/s": {"r²SCAN": -19.3, "PBEsol": -18.0, "RPBE": -18.2}}}, "for reference, copper's vacancy, calculated alike": {"migration barrier, eV": {"r²SCAN": 0.81, "PBEsol": 0.82, "RPBE": 0.69}, "activation energy, with its formation, eV": {"r²SCAN": 1.96, "PBEsol": 2.07, "RPBE": 1.68}}, "run_times": ["r²SCAN relaxation of the crystal, and its stresses in each functional, in our DFT code (4 atoms): 122 s on 16 vCPUs (AMD EPYC).", "r²SCAN relaxation in our DFT code (96 atoms): 13 s on 16 vCPUs (AMD EPYC).", "r²SCAN single point, with a search for lower electronic states, in our DFT code (96 atoms): 146 s on 16 vCPUs (AMD EPYC).", "PBEsol single point, with a search for lower electronic states, in our DFT code (96 atoms): 56 s on 16 vCPUs (AMD EPYC).", "RPBE single point, with a search for lower electronic states, in our DFT code (96 atoms): 65 s on 16 vCPUs (AMD EPYC).", "r²SCAN vibrations in our DFT code, 5 runs (94 to 96 atoms): 12 to 380 s each on one H200.", "search for forms and paths on a learned potential (94 atoms): 5,024 s on 16 vCPUs (AMD EPYC).", "r²SCAN single points on proposed structures in our DFT code, 4 runs (94 atoms): 11 to 17 s each on one H200.", "r²SCAN relaxation in our DFT code, 4 runs (94 atoms): 11 to 14 s each on one H200.", "r²SCAN climbing-image elastic band in our DFT code, 4 runs (94 atoms): 20 to 38 s each on one H200.", "r²SCAN climbing-image elastic band in our DFT code (94 atoms): 23 s on one H100.", "r²SCAN single point, with a search for lower electronic states, in our DFT code, 7 runs (94 atoms): 16 to 28 s each on one H200.", "PBEsol single point, with a search for lower electronic states, in our DFT code, 7 runs (94 atoms): 13 to 19 s each on one H200.", "RPBE single point, with a search for lower electronic states, in our DFT code, 7 runs (94 atoms): 14 to 22 s each on one H200."]}